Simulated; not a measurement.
{"formula": "La8P3Se5", "space_group": "R-3m", "property": "orbital make-up of the electronic states", "method": {"name": "r²SCAN+rVV10, with Löwdin's projections of the states", "program": "our DFT code", "known_error": "In our tests on 61 crystals, our DFT code and VASP agreed within 0.05 eV on a centre and 1 point on a share nine times in ten, but another choice of orbitals often changes a share by 10 to 60% of itself, and typically moves a centre by 0.1 eV, or by 0.3 for an early metal's d and 0.7 for a metal's p."}, "notes": ["Our DFT code projects the states on free atoms' orbitals, made orthogonal by Löwdin's method, and our own script averages over energy, so counts and shares are approximate.", "A shell's centre is the mean energy of the middle 80% of its filled states, over all its element's atoms, and its marks are the means around their 10% and 90% points. Its count includes its share of the bonds, so a formally empty shell has one too.", "Energies are from the Fermi level, and states are counted down to −12 eV, or −17 for La 5d, P 3p and Se 4p. A shell may have gaps between its marks, so its centre is a mean and needn't be a level. Weight in a distant band can pull a mark far out, and the centre too.", "Densities of states are of both spins, and are converged to about 5%, except beside narrow peaks and in dips. Those at the Fermi level are averaged over about 0.1 eV, so beside a steep edge they take in its tail.", "The rest of the states lies in shells that aren't named, such as most elements' outer s, or in no orbital, as between the atoms. Most metals' empty p shells aren't projected on, so their neighbours' counts and shares take in part of that weight.", "The d shell of La is wide enough to take in part of the neighbours' states, so its weight in the filled states and at the Fermi level can be too high.", "The f shell of La is empty in the free atom, so its count is mixed in from other states, and its weight in the filled states and at the Fermi level depends much on the projection.", "These states are calculated without spin–orbit coupling, which would split Se 4p."], "structure": {"cell": {"a": 8.543, "c": 21.23}, "sites": [["La", "6c", 0, 0, 0.2442], ["La", "18h", 0.1626, 0.8374, 0.0879], ["P", "9d", 0.5, 0, 0.5], ["Se", "3a", 0, 0, 0], ["Se", "3b", 0, 0, 0.5], ["Se", "9e", 0.5, 0, 0]], "relaxed_in": "r²SCAN+rVV10", "starting_structure": "a guess, made by putting other elements into another crystal's structure, and relaxing or resizing it with learned potentials"}, "values": {"filled_shells": {"La 5d": {"electrons_per_atom": 2.0, "centre_eV": null, "lower_mark_eV": null, "upper_mark_eV": -0.4}, "La 4f": {"electrons_per_atom": 0.2, "centre_eV": -2.42, "lower_mark_eV": -4.6, "upper_mark_eV": -0.2}, "P 3p": {"electrons_per_atom": 3.7, "centre_eV": -2.7, "lower_mark_eV": -3.5, "upper_mark_eV": -2.4}, "Se 4p": {"electrons_per_atom": 4.5, "centre_eV": -4.19, "lower_mark_eV": -5.0, "upper_mark_eV": -3.3}}, "states_at_the_fermi_level_per_eV_per_atom": 0.35, "mean_states_per_eV_per_atom_in_ranges_from_the_fermi_level": {"−1.5 to 0 eV": 0.21, "−0.3 to 0 eV": 0.39, "0 to 0.3 eV": 0.45, "0 to 1.5 eV": 0.77}, "shares_at_the_fermi_level_percent": {"La 5d": 75, "La 4f": 13, "Se 4p": 5, "P 3p": 3, "the rest": 4}, "states_at_the_fermi_level_per_eV_per_atom_of_its_element": {"La 5d": 0.53, "La 4f": 0.094, "P 3p": 0.048, "Se 4p": 0.052}}, "ground_state": {"method": "r²SCAN+rVV10", "program": "our DFT code", "energy_above_hull_meV_per_atom": 1, "magnetic_order": "none"}, "notes_on_the_results": {"notes": ["Part of La 5d lies far down, among the s bands, which pull its lower mark down to −8.8 eV, and can pull its centre too, which comes out at −3.18 eV, so neither is given as a value.", "Within 1.5 eV of the Fermi level the density of states, per eV and atom and averaged over about 0.1 eV, is highest (1.86) at the upper end of that range. Unaveraged, it is under 0.002, as in a gap or a very light band, from about −2.07 to −1.42 eV."]}, "run_times": {"this_property": ["Our DFT code, r²SCAN+rVV10 single point with density of states (16 atoms, 5×5×5 k-mesh, 10×10×10 k-mesh for the density of states): 52 s on 16 vCPUs (AMD EPYC)."]}}